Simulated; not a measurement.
{"formula": "Y2ZnTe4", "space_group": "Pnma", "property": "Bader charges", "method": {"name": "r²SCAN+rVV10, with Bader's analysis of the density", "program": "our DFT code", "known_error": "In our tests on over 100 crystals, our DFT code's and VASP's mean charges of an element differed by 0.01 e in the median, and by about 0.3 e at most, in perchlorates, where our DFT code's match a calculation with all the electrons."}, "notes": ["A Bader charge is not an oxidation state: in a salt it's usually smaller, and in an alloy it also counts how the atoms share the space.", "Our own script averages the atoms' charges, and gives any maximum of the density on a bond between two like atoms of a non-metal or metalloid to those atoms.", "The values leave out spin–orbit coupling.", "The remaining notes are on the crystal's structure and ground state.", "The gap in r²SCAN+rVV10 is typically 20 to 30% too narrow, by our tests.", "With spin–orbit coupling a gap in r²SCAN+rVV10 is usually too narrow, so it needn't be nearer the real one than the gap without."], "caution": "The crystal's structure or ground state is in some doubt; see the notes after the results.", "values": {"mean_charges_e": {"Y": 1.88, "Zn": 0.6, "Te": -1.09}, "mean_basin_volumes_Å3": {"Y": 16.4, "Zn": 16.8, "Te": 46.0}}, "structure": {"cell": {"a": 15.11, "b": 8.724, "c": 7.086}, "sites": [["Y", "4a", 0, 0, 0], ["Y", "4c", 0.2437, 0.25, 0.5037], ["Zn", "4c", 0.4124, 0.25, 0.8951], ["Te", "4c", 0.0762, 0.25, 0.7449], ["Te", "4c", 0.4116, 0.25, 0.2636], ["Te", "8d", 0.1674, 0.5051, 0.2475]], "relaxed_in": "r²SCAN+rVV10", "starting_structure": "a guess, made by putting other elements into another crystal's structure, and relaxing or resizing it with learned potentials"}, "ground_state": {"method": "r²SCAN+rVV10", "program": "our DFT code", "energy_above_hull_meV_per_atom": 40, "magnetic_order": "none"}, "notes_on_the_results": {"notes": ["The remaining notes are on the crystal's structure and ground state.", "The ground state's band edges weren't searched for again with spin–orbit coupling, so its gap with that may be too wide."]}, "run_times": {"this_property": ["Our DFT code, r²SCAN+rVV10 single point with Bader charges (28 atoms, 48 k-points): 37 s on 16 vCPUs (AMD EPYC)."]}}